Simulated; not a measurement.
{"title": "Ordered monolayers of R–C≡CH (R = phenyl) on bare Ru(0001)", "method": "Plane-wave PAW DFT in VASP 6.6.1, at 0 K with no vibrations. rev-vdW-DF2 relaxed the structures, and r²SCAN+rVV10, optB88-vdW and BEEF-vdW are single points on those. The three vdW-DFs use VASP's recommended PAW datasets at 500 eV, and r²SCAN+rVV10 harder ones at 600 eV. The single points have real-space projectors, a dipole correction and on a metal a finer mesh of k-points than the relaxations. Smearing is Gaussian, of 0.15 eV on a metal and otherwise 0.03, and energies are extrapolated to none. At each density, rigid molecules with extended chains were packed from random starts, the learned potential PET-MAD-S with D3 relaxed and varied the best of those, and DFT relaxed the lowest few. The free molecule is the lowest of up to four conformers, with its chain extended. Further searches started with a ring lying flat on the face, and at each density also with an upright molecule beside it. That one had to stay bound to the face.", "known_errors": "This kind of calculation missed our marks against measured monolayers, each of which was compared at its measured density, or else at the one with the lowest energy per molecule. For 33 layers the change of work function was off by 0.5 to 0.6 eV (69 to 87%, by the functional), mostly too negative, which is about as poor as guessing one value. Only 8 of those were measured from a clean face, and there rev-vdW-DF2 was off by 0.4 eV (56%). The tilts of 22 were off by 23° (109%), mostly too large. The thicknesses of 13 were off by 18%, and the densities of 18 by 19%, both mostly too small. The energies are unchecked. A second, harder search of 55 random layers found a packing over 0.1 eV lower for 3 of them, by up to 0.3 eV (16%). It moved their changes of work function, which depend strongly on the packing, by about 0.14 eV (12%) on average, and by up to 1.6 eV. Finer k-points moved 16 layers' energies by at most 0.02 eV (0.3% on average). The layer is a perfect crystal with at most three molecules in its cell, on a flat face. So small a cell can space the heads unevenly, which overstates a layer's crowding. A real layer has disordered chains, domains and pinholes, and may rebuild the face, as thiolates do on Cu, Ag and Au by binding adatoms. The search started from the stated form of the head, with acidic protons free to move, so another form may be lower. No barrier to forming the layer, or to its falling apart, was calculated. The energies leave out the entropy that a gas loses on binding, and any solvent, so they don't by themselves say which density forms. ", "face": {"name": "bare Ru(0001)", "made": "The slab was cut from the bulk crystal, with 4 atomic layers. The lowest 2 are held at the bulk's places. It keeps the lattice constants of r²SCAN+rVV10, and was relaxed again in each layer's own cell."}, "molecule": {"formula": "C₈H₆", "smiles": "C#Cc1ccccc1", "R": "phenyl"}, "equation": "R–C≡CH → RCC* + ½ H₂", "notation": "* marks what is on the face, and a negative energy is downhill from the clean face and the gas. A tilt is from the face's normal, and the thickness runs from the clean face's highest atom to each molecule's highest, both other than H, and is averaged over the cell's molecules. The change of work function is that of the vacuum level over the face, against that under the slab.", "layers": [{"molecules_per_nm²": 4.54, "area_per_molecule_Å²": 22.0, "molecules_in_the_cell": 2, "k_points": "5×9", "energy_of_the_equation_per_molecule_eV": {"rev-vdW-DF2": -2.76, "r²SCAN+rVV10": -3.0, "optB88-vdW": -2.67, "BEEF-vdW": -2.05}, "energy_per_area_in_rev-vdW-DF2_eV_per_nm²": -12.5, "change_of_work_function_eV": {"rev-vdW-DF2": -1.28, "r²SCAN+rVV10": -1.26, "optB88-vdW": -1.24, "BEEF-vdW": -1.11}, "work_function_of_the_clean_slab_eV": {"rev-vdW-DF2": 5.33, "r²SCAN+rVV10": 5.16, "optB88-vdW": 5.32, "BEEF-vdW": 5.23}, "tilt_of_each_tail_degrees": [20, 15], "thickness_Å": 5.8, "each_molecule's_bonds_to_the_face_Å": ["C–Ru 1.97, C–Ru 2.05, C–Ru 2.06, C–Ru 2.21, C–Ru 2.27, C–Ru 2.44", "C–Ru 1.95, C–Ru 2.10, C–Ru 2.10, C–Ru 2.20, C–Ru 2.24, C–Ru 2.46"], "packings_relaxed_with_the_potential": 57, "DFT's_other_packings_above_it_eV_per_molecule": [0.05, 0.16]}, {"molecules_per_nm²": 3.97, "area_per_molecule_Å²": 25.2, "molecules_in_the_cell": 2, "k_points": "5×8", "energy_of_the_equation_per_molecule_eV": {"rev-vdW-DF2": -2.88, "r²SCAN+rVV10": -3.12, "optB88-vdW": -2.78, "BEEF-vdW": -2.24}, "energy_per_area_in_rev-vdW-DF2_eV_per_nm²": -11.4, "change_of_work_function_eV": {"rev-vdW-DF2": -1.24, "r²SCAN+rVV10": -1.23, "optB88-vdW": -1.19, "BEEF-vdW": -1.06}, "work_function_of_the_clean_slab_eV": {"rev-vdW-DF2": 5.34, "r²SCAN+rVV10": 5.17, "optB88-vdW": 5.32, "BEEF-vdW": 5.24}, "tilt_of_each_tail_degrees": [20, 22], "thickness_Å": 5.7, "each_molecule's_bonds_to_the_face_Å": ["C–Ru 1.95, C–Ru 2.09, C–Ru 2.10, C–Ru 2.23, C–Ru 2.25, C–Ru 2.42", "C–Ru 1.95, C–Ru 2.09, C–Ru 2.10, C–Ru 2.20, C–Ru 2.24, C–Ru 2.40"], "packings_relaxed_with_the_potential": 74, "DFT's_other_packings_above_it_eV_per_molecule": [0.04, 0.09]}, {"molecules_per_nm²": 3.17, "area_per_molecule_Å²": 31.5, "molecules_in_the_cell": 2, "k_points": "5×6", "energy_of_the_equation_per_molecule_eV": {"rev-vdW-DF2": -3.11, "r²SCAN+rVV10": -3.38, "optB88-vdW": -2.82, "BEEF-vdW": -2.04}, "energy_per_area_in_rev-vdW-DF2_eV_per_nm²": -9.9, "change_of_work_function_eV": {"rev-vdW-DF2": -1.47, "r²SCAN+rVV10": -1.46, "optB88-vdW": -1.43, "BEEF-vdW": -1.29}, "work_function_of_the_clean_slab_eV": {"rev-vdW-DF2": 5.35, "r²SCAN+rVV10": 5.17, "optB88-vdW": 5.32, "BEEF-vdW": 5.23}, "tilt_of_each_tail_degrees": [86, 10], "thickness_Å": 4.1, "each_molecule's_bonds_to_the_face_Å": ["C–Ru 1.98, C–Ru 2.06, C–Ru 2.15, C–Ru 2.16, C–Ru 2.25, C–Ru 2.26, C–Ru 2.26, C–Ru 2.29, C–Ru 2.31, C–Ru 2.33, C–Ru 2.35, C–Ru 2.52", "C–Ru 1.97, C–Ru 2.00, C–Ru 2.11, C–Ru 2.22, C–Ru 2.27, C–Ru 2.33"], "packings_relaxed_with_the_potential": 51, "doubts": ["Some of these results are doubtful; see the notes after them."], "notes_on_the_results": {"doubts": ["A ring has leant over, and binds the metal through its own carbons, so its values are unlike an upright layer's, which in BEEF-vdW is often the lower."]}}], "between_the_densities": {"molecules_per_nm²_with_the_lowest_energy_per_molecule": {"rev-vdW-DF2": 3.17, "r²SCAN+rVV10": 3.17, "optB88-vdW": 3.17, "BEEF-vdW": 3.97}, "one_density_is_within_0.05_eV_of_the_lowest_in_every_method": false, "energy_of_each_added_molecule_eV": {"from 3.17 to 3.97 per nm²": {"rev-vdW-DF2": -2.0, "r²SCAN+rVV10": -2.1, "optB88-vdW": -2.6, "BEEF-vdW": -3.1}, "from 3.97 to 4.54 per nm²": {"rev-vdW-DF2": -1.9, "r²SCAN+rVV10": -2.2, "optB88-vdW": -1.9, "BEEF-vdW": -0.7}}, "note": "An added molecule's energy is a small difference between two layers, which magnifies their errors several times."}, "structure_of_one_layer": {"molecules_per_nm²": 4.54, "cell_Å": [[-9.44, 2.336, 0.0], [0.0, -4.671, 0.0], [0.0, 0.0, 30.0]], "atoms_Å": ["Ru -6.74 -0.78 1.00 held", "Ru -5.39 -1.56 3.13 held", "Ru -6.76 -0.77 5.28", "Ru -5.37 -1.52 7.35", "Ru -8.09 1.56 1.00 held", "Ru -6.74 0.78 3.13 held", "Ru -8.09 1.54 5.27", "Ru -6.79 0.76 7.49", "Ru -4.05 -0.78 1.00 held", "Ru -2.70 -1.56 3.13 held", "Ru -4.05 -0.78 5.26", "Ru -2.74 -1.54 7.37", "Ru -5.39 -3.11 1.00 held", "Ru -4.05 0.78 3.13 held", "Ru -5.41 -3.13 5.24", "Ru -3.96 0.76 7.38", "Ru -1.35 -0.78 1.00 held", "Ru 0.00 -1.56 3.13 held", "Ru -1.35 -0.78 5.26", "Ru 0.01 -1.53 7.37", "Ru -2.70 -3.11 1.00 held", "Ru -1.35 -3.89 3.13 held", "Ru -2.70 -3.12 5.28", "Ru -1.37 -3.94 7.39", "Ru 0.00 -3.11 1.00 held", "Ru -8.09 -1.56 3.13 held", "Ru -0.01 -3.12 5.24", "Ru -8.05 -1.54 7.37", "C -5.39 1.53 8.63", "C -4.28 2.26 9.05", "C -3.80 2.52 10.41", "C -2.85 3.52 10.71", "C -2.44 3.72 12.03", "C -2.95 2.94 13.06", "C -3.89 1.94 12.77", "C -4.31 1.74 11.46", "H -2.46 4.15 9.91", "H -1.73 4.53 12.24", "H -2.62 3.10 14.09", "H -4.30 1.32 13.57", "H -5.05 0.96 11.24", "C -0.11 -3.18 8.66", "C 1.04 -2.54 9.09", "C 1.45 -2.25 10.47", "C 0.79 -1.23 11.18", "C 1.07 -1.03 12.53", "C 2.02 -1.83 13.18", "C 2.69 -2.82 12.47", "C 2.42 -3.03 11.12", "H 0.06 -0.61 10.66", "H 0.56 -0.23 13.08", "H 2.24 -1.66 14.24", "H 3.44 -3.45 12.96", "H 2.93 -3.82 10.56"]}, "run_times": ["rev-vdW-DF2 relaxation of a molecule in VASP, with the learned potential PET-MAD-S choosing the steps (14 atoms): 182 s on 32 vCPUs (AMD EPYC).", "single points of a molecule in VASP, in rev-vdW-DF2, optB88-vdW, BEEF-vdW (14 atoms): 249 s on 32 vCPUs (AMD EPYC).", "single points of a molecule in VASP, in r²SCAN+rVV10 (14 atoms): 200 s on 32 vCPUs (AMD EPYC).", "rev-vdW-DF2 relaxation of a molecule in VASP, with the learned potential PET-MAD-S choosing the steps (2 atoms): 160 s on 8 vCPUs (AMD EPYC).", "single points of a molecule in VASP, in rev-vdW-DF2, optB88-vdW, BEEF-vdW (2 atoms): 206 s on 8 vCPUs (AMD EPYC).", "single points of a molecule in VASP, in r²SCAN+rVV10 (2 atoms): 183 s on 8 vCPUs (AMD EPYC).", "search over packings with the learned potential PET-MAD-S and D3, 5 runs (54 to 66 atoms): 224 to 383 s each on 32 vCPUs (Intel Xeon).", "rev-vdW-DF2 relaxation in VASP, with the learned potential PET-MAD-S choosing the steps, 7 runs (54 to 66 atoms): 919 to 2,900 s each on 32 vCPUs (AMD EPYC, Intel Xeon).", "rev-vdW-DF2 relaxation in VASP, with the learned potential PET-MAD-S choosing the steps, 13 runs (20 to 40 atoms): 1,104 to 5,004 s each on 16 vCPUs (AMD EPYC, Intel Xeon).", "single points in VASP, in rev-vdW-DF2, optB88-vdW, BEEF-vdW, 6 runs (54 to 66 atoms): 2,988 to 4,260 s each on 32 vCPUs (AMD EPYC, Intel Xeon).", "single points in VASP, in rev-vdW-DF2, optB88-vdW, BEEF-vdW, 6 runs (28 to 40 atoms): 2,491 to 7,009 s each on 16 vCPUs (AMD EPYC, Intel Xeon).", "single points in VASP, in r²SCAN+rVV10, 6 runs (28 to 66 atoms): 3,014 to 9,343 s each on 32 vCPUs (AMD EPYC, Intel Xeon).", "single points in VASP, in rev-vdW-DF2, with spin, 3 runs (54 to 66 atoms): 816 to 1,633 s each on 32 vCPUs (AMD EPYC, Intel Xeon).", "search over packings with the learned potential PET-MAD-S and D3, 2 runs (33 atoms): 123 to 199 s each on 16 vCPUs (Intel Xeon)."]}